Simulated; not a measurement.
{"property": "nucleation of a metal on a surface: a small cluster, flat against heaped", "metal": "W", "atoms": 5, "substrate": "bare TaC(100)", "series": ["W clusters on bare TaC(100), by the number of atoms", "Clusters of 5 atoms on bare TaC(100), by the metal", "Clusters of 5 W atoms, by the substrate"], "slab": "The slab was cut from the bulk crystal, with 4 atomic layers. The lowest 2 are held at the bulk's places. Its cell has 104 atoms. ", "method": "Plane-wave PAW DFT, with a dipole correction, a 3×3 k-mesh and 0.15 eV of Gaussian smearing, from which the energies are extrapolated to none. r²SCAN+rVV10 (cutoff 450 eV) chose the structures. RPBE (420 eV) and PBEsol (420 eV) relaxed those again wherever they give a value, with no wider search. All are on r²SCAN+rVV10's lattice. In the DFT code each final energy had a search for lower electronic states with collinear spins, which doesn't try every magnetic order. There is no spin–orbit, zero-point or thermal term, and no vibrations were calculated. The free atom is in each method's lowest state, which needn't be the real atom's.", "search": "The learned potentials PET-MAD-S v1.6.0 and PET-OMat-S v1.0.0 (with D3) and a third one relaxed 470 random, grown and altered starts, and any that split or came within 4.3 Å of its periodic image was dropped. r²SCAN+rVV10 at 450 eV on a 2×2 k-mesh shifted off Γ began to relax 12 of their low structures, and went on with 4, of which 2 had the full settings. A potential also chose some of the relaxations' steps, but every structure here ends on DFT's own forces (at most 0.06 eV/Å, or 0.08 in the other relaxed methods).", "definitions": "A cluster is heaped if an atom sits on top of others, or stands over 1.2 Å above one and clearly further from the slab, so an upright one counts. Any other is called flat, and can be tilted, puckered or even three-dimensional. Either may be a saddle. One under which a bond of the slab has parted counts apart, as reacted. Reactions, alloying and defects weren't searched for. But for their difference, the energies are of the lower of flat and heaped, and a positive binding is a gain.", "known_errors": "This method missed our own marks against measurements. In r²SCAN+rVV10, dimers' binding on metals had a median error of 47% (0.09 eV; always guessing the measured median gives 34%), too strong in 6 of 14, with the right sign in 10 of 11 changes over 0.1 eV. Lone atoms' binding, nearly all on metals, had a median error of 26% (0.53 eV; always guessing the measured median gives 15%), too strong in 21 of 26, with the right sign in 48 of 62 changes over 0.1 eV. Whether the flat cluster of six is the lower gave the observed wetting in 50 of 59 pairs, and wrongly said 'wets' in 9 and 'does not wet' in 0, while guessing that metals alone are wetted gets 50. No nitride, silica or passivated face was among these. A search of twice the effort from another seed, on 25 random pairs of this sort, ended over 0.1 eV lower for 8 of 129 structures and as much higher for 1 (by at most 1.2 eV, or 11% of that one's binding against free atoms). It found 6 forms that the first hadn't, and missed 3. With a denser mesh (and a metal one layer thicker) or a wider sheet, the binding per atom of 12 clusters of four against free atoms moved by at most 0.09 eV (2%). Heaped less flat moved by at most 0.11 eV (10% of its mean size), but for one case whose new search missed the lowest heap, by 2.0 eV.", "doubts": ["Some of these results are doubtful; see the notes after them."], "energies_eV": {"heaped less flat, for the whole cluster (positive if flat is lower)": {"r²SCAN+rVV10": -0.56, "RPBE": -0.72, "PBEsol": -0.52}, "binding per atom, against lone adatoms": {"r²SCAN+rVV10": 2.13, "RPBE": 2.05, "PBEsol": 2.2}, "binding of the last atom, against a lone adatom": {"r²SCAN+rVV10": 2.39, "RPBE": 2.39, "PBEsol": 2.36}, "energy per atom over the bulk metal": {"r²SCAN+rVV10": 1.94, "RPBE": 1.73, "PBEsol": 1.81}, "binding per atom, against free atoms": {"r²SCAN+rVV10": 6.41, "RPBE": 5.92, "PBEsol": 7.33}, "binding against two clusters, of 3 and 2 atoms": {"r²SCAN+rVV10": 3.71, "RPBE": 3.52, "PBEsol": 3.58}}, "agreement_on_the_sign": {"heaped less flat, for the whole cluster (positive if flat is lower)": "all 3 methods agree", "binding per atom, against lone adatoms": "all 3 methods agree"}, "structures_in_r²SCAN+rVV10": {"surface_cell_ang": [[11.35, 0.0], [0.0, 11.35]], "flat": {"shape": "planar", "raised_atoms": 0, "distances_between_neighbours_ang": [2.45, 2.49, 2.53, 2.55, 2.68, 3.13], "each_atom's_nearest_in_the_slab_ang": ["C 2.07", "C 1.97", "C 2.00", "C 2.07", "C 2.00"], "heights_over_the_clean_slab's_highest_atom_but_H_ang": [1.95, 1.79, 1.89, 1.97, 1.9], "largest_move_of_a_slab_atom_but_H_ang": 0.18, "bader_charge_e": 0.61, "atoms'_Hirshfeld_moments_muB": [0.5, 0.2, 0.3, 0.5, 0.1], "moment_of_the_cell_muB": 2.2, "work_function_eV": 4.01, "binding_within_the_cluster_lifted_off_and_frozen_eV": 13.62, "binding_of_that_frozen_cluster_to_the_slab_eV": 17.88, "distance_to_its_periodic_image_ang": 5.2, "atoms_from_its_middle_ang": ["W 1.34 -0.56 0.05", "W -0.52 1.17 -0.11", "W 0.18 -2.76 -0.01", "W -1.72 -1.22 0.06", "W 0.71 3.38 0.00"], "nearest_slab_atoms_ang": ["C -0.66 1.26 -2.08", "C 1.09 3.88 -1.90", "C 0.23 -3.11 -1.98", "C 1.99 -0.49 -1.91", "C -2.40 -1.34 -1.89", "Ta -0.21 -0.92 -2.09", "Ta -1.16 3.52 -1.94", "Ta 1.66 1.73 -1.95", "Ta 2.50 -2.70 -2.01", "Ta -2.94 0.89 -2.02", "Ta -2.04 -3.60 -2.01", "Ta 0.67 -5.29 -2.01"]}, "heaped": {"shape": "three-dimensional", "raised_atoms": 1, "distances_between_neighbours_ang": [2.53, 2.53, 2.53, 2.53, 2.59, 2.59, 2.59, 2.59], "each_atom's_nearest_in_the_slab_ang": ["C 2.03", "C 2.03", "C 2.04", "Ta 3.78", "C 2.03"], "heights_over_the_clean_slab's_highest_atom_but_H_ang": [1.92, 1.92, 1.92, 3.66, 1.92], "largest_move_of_a_slab_atom_but_H_ang": 0.13, "bader_charge_e": 0.72, "atoms'_Hirshfeld_moments_muB": [0.3, 0.3, -0.3, 0.0, -0.3], "moment_of_the_cell_muB": 0.0, "work_function_eV": 3.89, "binding_within_the_cluster_lifted_off_and_frozen_eV": 17.26, "binding_of_that_frozen_cluster_to_the_slab_eV": 14.81, "distance_to_its_periodic_image_ang": 7.8, "atoms_from_its_middle_ang": ["W 1.80 0.36 -0.35", "W 0.36 -1.80 -0.35", "W -0.36 1.80 -0.35", "W 0.00 0.00 1.39", "W -1.80 -0.36 -0.35"], "nearest_slab_atoms_ang": ["C 0.44 -2.20 -2.34", "C 2.20 0.44 -2.34", "C -2.20 -0.44 -2.34", "C -0.44 2.20 -2.34", "Ta 0.00 0.00 -2.39", "Ta -1.81 -2.71 -2.37", "Ta 1.81 2.71 -2.37", "Ta 2.71 -1.81 -2.37", "Ta -2.71 1.81 -2.37", "Ta 4.41 0.89 -2.39", "Ta 0.89 -4.41 -2.39", "Ta -4.41 -0.89 -2.40", "Ta -0.89 4.41 -2.40"]}}, "lone_adatom": {"binding_against_the_free_atom_eV": {"r²SCAN+rVV10": 4.29, "RPBE": 3.87, "PBEsol": 5.14}, "in_r²SCAN+rVV10": {"each_atom's_nearest_in_the_slab_ang": ["C 1.88"], "heights_over_the_clean_slab's_highest_atom_but_H_ang": [1.73], "largest_move_of_a_slab_atom_but_H_ang": 0.15, "bader_charge_e": -0.03, "atoms'_Hirshfeld_moments_muB": [0.7], "moment_of_the_cell_muB": 0.5, "work_function_eV": 3.32}}, "free_atom's_unpaired_electrons": {"r²SCAN+rVV10": 6.0, "RPBE": 6.0, "PBEsol": 6.0}, "bulk_metal_cohesive_energy_eV": {"r²SCAN+rVV10": 8.35, "RPBE": 7.65, "PBEsol": 9.14}, "clean_slab_in_r²SCAN+rVV10": {"work_function_eV": 3.57}, "other_runs": "Those of the lone adatom, the clean slab and the other references are in this pair's record of two atoms, and each smaller cluster's in its own.", "notes_on_the_results": {"doubts": ["The program questioned the state or energy of the heaped cluster in r²SCAN+rVV10 (unconfirmed_state)."]}, "run_times": ["relaxations with a learned potential, and not DFT, 5 runs (109 atoms): 1 to 21 s each on one shared H100.", "search for a cluster's structures on the learned potential PET-MAD-S v1.6.0 (109 atoms): 385 s on 8 vCPUs (Intel Xeon).", "search for a cluster's structures on the learned potential PET-OMat-S v1.0.0 (109 atoms): 634 s on 8 vCPUs (AMD EPYC).", "r²SCAN+rVV10 points of a first look at a cluster, in the DFT code, 3 runs (109 atoms): 354 to 774 s each on 16 vCPUs (AMD EPYC, AMD EPYC 9755).", "r²SCAN+rVV10 points of a first look at a cluster (first steps chosen on PET-MAD-S v1.6.0, corrected to them), in the DFT code, 6 runs (109 atoms): 352 to 1,237 s each on 16 vCPUs (AMD EPYC, AMD EPYC 9755, Intel Xeon 6975P-C).", "r²SCAN+rVV10 points of a first look at a cluster (first steps chosen on PET-OMat-S v1.0.0, corrected to them), in the DFT code, 3 runs (109 atoms): 470 to 862 s each on 16 vCPUs (AMD EPYC, AMD EPYC 9755, Intel Xeon).", "r²SCAN+rVV10 points that relax a cluster (first steps chosen on PET-OMat-S v1.0.0, corrected to them), in the DFT code, 2 runs (109 atoms): 1,696 to 1,745 s each on 16 vCPUs (Intel Xeon, Intel Xeon 6975P-C).", "r²SCAN+rVV10 points that relax a cluster (first steps chosen on PET-MAD-S v1.6.0, corrected to them), in the DFT code (109 atoms): 738 s on 16 vCPUs (AMD EPYC 9755).", "r²SCAN+rVV10 points that relax a cluster, with the search for lower states, in the DFT code (109 atoms): 1,741 s on 32 vCPUs (AMD EPYC).", "r²SCAN+rVV10 points that relax a cluster, with the search for lower states (first steps chosen on PET-OMat-S v1.0.0, corrected to them), in the DFT code (109 atoms): 3,388 s on 32 vCPUs (AMD EPYC 9755).", "RPBE points that relax a cluster, with the search for lower states, in the DFT code (109 atoms): 3,392 s on 32 vCPUs (AMD EPYC 9755).", "PBEsol points that relax a cluster, with the search for lower states, in the DFT code (109 atoms): 1,349 s on 32 vCPUs (AMD EPYC 9755).", "r²SCAN+rVV10 single points of a cluster lifted off its slab, with the search for lower states, in the DFT code, 2 runs (5 atoms): 452 to 1,021 s each on 8 vCPUs (Intel Xeon).", "RPBE points that relax a cluster, with the search for lower states (first steps chosen on PET-OMat-S v1.0.0, corrected to them), in the DFT code (109 atoms): 2,236 s on 32 vCPUs (AMD EPYC 9755).", "PBEsol points that relax a cluster, with the search for lower states (first steps chosen on PET-OMat-S v1.0.0, corrected to them), in the DFT code (109 atoms): 894 s on 32 vCPUs (Intel Xeon)."]}